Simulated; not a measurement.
{"material": "F-43m BeSe(100) on I-4 ZnIn₂Se₄(100)", "family": "junctions of semiconductors and insulators", "design": {"substrate": "ZnIn2Se4", "film": "BeSe", "fit": 1}, "method": "One abrupt interface between two stoichiometric slabs in vacuum, at 0 K, with the film strained to the substrate. Indices are on the axes of each space group's standard setting. Each crystal was relaxed beforehand in r²SCAN+rVV10 in VASP. The learned potential PET-MAD ranked its faces and endings, and with D3 chose the arrangement, and but for magnetic metals and some other magnets set the film's thinning and inner displacements and each slab's far face, which DFT holds as they are. r²SCAN+rVV10 in our DFT code (PAW, 480 eV, dipole correction) relaxed up to 6 Å on each side of the interface, and the same atoms of each slab alone, for up to three pairs of endings. The values are those of the pair with the highest work of separation less the cost of its two cuts, which is the potential's less what the bare slabs gain in DFT. Band edges are those of the unstrained bulk crystals in HSE06, plus any spin–orbit shift from r²SCAN in VASP, lined up by the atoms' potentials in each slab's middle, and followed to the interface along any field there.", "check_against_measurements": {"summary": "The valence offsets were compared with published measurements on 103 pairs, whatever face was measured, and the conduction offsets on 40, many of them derived from measured gaps. They were 0.91 and 0.93 eV off (root mean square). Half of the valence offsets were within 0.38 eV, but 19 missed by over 1 eV, and the worst by 3.9 eV. Sorted afterwards, those with a face that is said to be made neutral by a partly filled plane, or with a warning of a field, did no better than predicting no change, and those with a gap of over 6 eV were about 1.2 eV off. The work and the dipole are unchecked. About a fifth of the library was added after this comparison: most of its magnets, ordered alloys and semimetals, every crystal of over 24 atoms, and those with Pr, Nd or a noble gas.", "properties": {"valence offset": {"bar": "missed, with a mean error in a change of 0.92 eV, against a bar of 0.35 and 1.76 for predicting no change", "least_change_taken_as_resolved": "0.95 eV"}, "conduction offset": {"bar": "missed, with a mean error in a change of 0.70 eV, against a bar of 0.35 and 1.42 for predicting no change", "least_change_taken_as_resolved": "0.95 eV"}}}, "known_limit": "Our DFT code often warns that a k-mesh, which is shifted off Γ, lacks the crystal's symmetry. For 107 bulk crystals with that warning, the HSE06 gaps were within 0.1 eV of VASP's. Its effect on the slabs is untested.", "warnings": ["Nothing tests how far the two crystals would react in time, or whether this interface could be grown. Other faces, endings or oxygen contents can give very different values."], "caution": "Some of these results are doubtful; see the notes after them.", "substrate": {"formula": "ZnIn2Se4", "space_group": "I-4", "lattice_lengths_A": [5.704, 5.704, 11.548], "face": "(100)", "cells_in_the_ending": 1, "outer_planes_before_relaxing": "Se₂, ZnIn₂ at 1.6 Å, Se₃ at 3.0 Å (the cut goes through a plane of Se₃, and leaves it partly filled, with Se₂)", "on_the_relaxed_bare_face": "each element's outermost atom lies at a depth of 0.0 Å for Se, 1.3 Å for In and 2.0 Å for Zn", "hse06_gap_eV": 1.82, "r2scan_rvv10_gap_without_spin_orbit_coupling_eV": 1.47, "spin_orbit_coupling_included": true, "bare_ionisation_energy_eV": 6.76, "bare_electron_affinity_eV": 4.95}, "film": {"formula": "BeSe", "space_group": "F-43m", "lattice_lengths_A": [5.156, 5.156, 5.156], "face": "(100)", "cells_in_the_ending": 2, "outer_planes_before_relaxing": "Se, Be₂ at 1.3 Å, Se₂ at 2.6 Å", "on_the_relaxed_bare_face": "each element's outermost atom lies at a depth of 0.0 Å for Se and 1.5 Å for Be", "note": "The lattice lengths are the unstrained crystal's, and the bare levels the strained film's.", "hse06_gap_eV": 3.34, "r2scan_rvv10_gap_without_spin_orbit_coupling_eV": 3.06, "spin_orbit_coupling_included": true, "bare_ionisation_energy_eV": 7.62, "bare_electron_affinity_eV": 4.29}, "fit": "10 cells of BeSe(100) on 2 of ZnIn₂Se₄(100), with [02-1] along [010], in 131.7 Å² and 252 atoms; the film is strained by +0.2% and −1.0% in the plane and +0.4% along its normal", "values": {"valence_offset_eV": -0.11, "conduction_offset_eV": 1.41, "work_of_separation_J_per_m2": 1.08, "shortest_distance_across_A": 2.15, "interface_dipole_eV": 0.75, "alignment": "between types I and II, as the two valence edges are nearly level"}, "standard_errors": {}, "definitions": {"valence_offset_eV": "The film's valence edge less the substrate's.", "conduction_offset_eV": "The film's conduction edge less the substrate's.", "work_of_separation_J_per_m2": "The energy to part the interface into two relaxed slabs, with the film still strained.", "shortest_distance_across_A": "The shortest distance between an atom of the substrate and one of the film.", "interface_dipole_eV": "How far joining raises the film's levels against the substrate's, from where a common vacuum level puts them."}, "search": ["the learned potential PET-MAD, with D3's dispersion, relaxed 32 placings of 2 pairs of endings, and has a work of separation of 1.00 J/m² for this one", "ZnIn₂Se₄ ends, before relaxing and in one cell of its face, in Se₂, ZnIn₂ at 1.6 Å, Se₃ at 3.0 Å (the cut goes through a plane of Se₃, and leaves it partly filled, with Se₂)", "BeSe(100) is made neutral by a partly filled outer plane, and ends, before relaxing and in 2 cells of its face, in Se, Be₂ at 1.3 Å, Se₂ at 2.6 Å"], "other_endings": ["in the same DFT with BeSe ending in Be, Se₂ at 1.3 Å, Be₂ at 2.6 Å, which ranks 0.70 J/m² behind: valence offset +0.52 eV, conduction offset +2.04 eV, dipole −0.18 eV and work of separation 0.28 J/m², with a bare ionisation energy of 6.07 eV for BeSe and Be–Se nearest across (its joined cell's furthest atom, of Se, moved 1.78 Å; less sure, for next to no gap in the joined cell and a rearranged joined cell)"], "bonding": "shortest distance across 2.15 Å (Be–Se, the film's atom first); contacts within 1.17 times their covalent radii and 0.7 Å of both atoms' shortest: Be–Se 6.1 per nm² at 2.15–2.35 Å, Se–Zn 1.5 per nm² at 2.36–2.38 Å, Se–In 3.0 per nm² at 2.55–2.73 Å", "structure": {"cell_A": [[11.409, 0.0, 0.0], [0.0, 11.548, 0.0], [0.0, 0.0, 56.0]], "symbols": "Se Se Zn In In Se Se Se Se Zn In In Se Se Se Se Zn In In Se Se Se Se Zn In In Se Se Se Se Zn In In Se Se Se Se Zn In In Se Se Se Se Zn In In Se Se Se Se Zn In In Se Se Se Se Zn In In Se Se Se Se Zn In In Se Se Se Se Zn In In Se Se Se Se Zn In In Se Se Se Se Zn In In Se Se Se Se Zn In In Se Se Se Se Zn In In Se Se Se Se Zn In In Se Se Se Be Be Se Se Be Be Se Se Be Be Se Se Be Be Se Se Be Be Se Se Be Be Se Se Be Be Se Se Be Be Se Se Be Be Se Se Be Be Se Se Be Be Se Se Be Be Se Se Be Be Se Se Be Be Se Se Be Be Se Se Be Be Se Se Be Be Se Se Be Be Se Se Be Be Se Se Be Be Se Se Be Be Se Se Be Be Se Se Be Be Se Se Be Be Se Se Be Be Se Se Be Be Se Se Be Be Se Se Be Be Se Se Be Be Se Se Be Be Se Se Be Be Se Se Be Be Se Se Be Be Se Se Be Be Se Se Be Be Se", "substrate_atoms": 112, "positions_from_the_learned_potential_A": [[4.33, 10.2, 7.14], [1.54, 7.04, 7.19], [2.51, 6.18, 9.1], [3.22, 11.06, 9.19], [5.73, 8.53, 8.51], [1.35, 4.26, 10.07], [4.47, 1.53, 10.19], [4.18, 7.36, 10.34], [1.33, 9.95, 10.44], [5.71, 0.02, 11.72], [5.69, 5.77, 11.71], [2.84, 2.9, 11.71], [4.2, 10.03, 12.94], [1.62, 7.29, 13.06], [1.23, 1.52, 13.21], [4.35, 4.26, 13.33], [2.85, 5.77, 14.56], [2.85, 0.0, 14.56], [5.7, 8.66, 14.56], [1.35, 4.26, 15.79], [4.48, 1.52, 15.91], [4.08, 7.29, 16.06], [1.5, 10.03, 16.19], [5.7, 0.0, 17.41], [5.7, 5.77, 17.41], [2.85, 2.89, 17.41], [4.2, 10.03, 18.64], [1.62, 7.29, 18.76], [1.23, 1.52, 18.92], [4.35, 4.26, 19.04], [2.85, 5.77, 20.27], [2.85, 0.0, 20.27], [5.7, 8.66, 20.27], [1.35, 4.26, 21.5], [4.48, 1.52, 21.62], [4.08, 7.29, 21.77], [1.5, 10.03, 21.89], [5.7, 0.0, 23.12], [5.7, 5.77, 23.12], [2.85, 2.89, 23.12], [4.2, 10.03, 24.35], [1.62, 7.29, 24.47], [1.22, 1.52, 24.63], [4.32, 4.28, 24.75], [2.76, 5.74, 25.97], [2.86, 0.01, 25.97], [5.62, 8.59, 26.01], [0.95, 4.7, 27.32], [3.98, 1.89, 27.47], [4.21, 6.95, 27.58], [1.85, 9.8, 27.51], [10.24, 10.62, 29.48], [0.37, 6.62, 29.04], [1.93, 2.9, 28.87], [0.88, 10.87, 30.6], [3.49, 3.97, 30.59], [10.03, 10.2, 7.14], [7.24, 7.04, 7.19], [8.22, 6.18, 9.1], [8.92, 11.06, 9.19], [0.02, 8.53, 8.51], [7.06, 4.26, 10.07], [10.17, 1.53, 10.19], [9.88, 7.36, 10.34], [7.03, 9.95, 10.44], [0.01, 0.02, 11.72], [11.39, 5.77, 11.71], [8.54, 2.9, 11.71], [9.91, 10.03, 12.94], [7.33, 7.29, 13.06], [6.93, 1.52, 13.21], [10.06, 4.26, 13.33], [8.56, 5.77, 14.56], [8.56, 0.0, 14.56], [11.41, 8.66, 14.56], [7.05, 4.26, 15.79], [10.18, 1.52, 15.91], [9.79, 7.29, 16.06], [7.21, 10.03, 16.19], [11.41, 0.0, 17.41], [11.41, 5.77, 17.41], [8.56, 2.89, 17.41], [9.91, 10.03, 18.64], [7.33, 7.29, 18.76], [6.93, 1.52, 18.92], [10.06, 4.26, 19.04], [8.56, 5.77, 20.27], [8.56, 0.0, 20.27], [11.41, 8.66, 20.27], [7.05, 4.26, 21.5], [10.18, 1.52, 21.62], [9.79, 7.29, 21.77], [7.21, 10.03, 21.89], [11.41, 0.0, 23.12], [11.41, 5.77, 23.12], [8.56, 2.89, 23.12], [9.91, 10.03, 24.35], [7.33, 7.29, 24.47], [6.93, 1.51, 24.63], [10.05, 4.27, 24.74], [8.71, 5.9, 26.05], [8.44, 11.44, 25.97], [0.14, 8.82, 25.92], [7.55, 4.02, 27.28], [10.29, 0.7, 27.61], [9.87, 7.63, 27.45], [6.79, 10.28, 27.65], [5.58, 0.54, 28.87], [5.47, 4.95, 28.66], [9.11, 2.63, 28.9], [7.42, 1.54, 30.53], [9.89, 6.11, 30.67], [7.71, 7.36, 48.86], [8.98, 7.79, 47.3], [6.44, 6.93, 47.3], [5.43, 8.52, 46.14], [6.57, 5.05, 46.14], [7.13, 9.12, 44.83], [8.29, 5.6, 44.83], [7.71, 7.36, 43.56], [4.29, 6.21, 43.54], [9.42, 7.94, 42.26], [6.0, 6.78, 42.26], [5.43, 8.51, 40.97], [6.57, 5.05, 40.97], [7.14, 9.09, 39.68], [8.28, 5.63, 39.68], [7.71, 7.36, 38.39], [4.29, 6.21, 38.39], [9.42, 7.94, 37.09], [6.0, 6.78, 37.09], [5.42, 8.52, 35.83], [6.57, 5.05, 35.8], [7.14, 9.1, 34.58], [8.31, 5.59, 34.51], [7.75, 7.4, 33.3], [4.24, 6.23, 33.28], [7.09, 3.3, 31.91], [6.12, 6.44, 32.33], [6.83, 5.21, 30.8], [9.99, 0.43, 48.86], [11.26, 0.86, 47.3], [8.72, 0.0, 47.3], [7.71, 1.59, 46.14], [8.85, 9.67, 46.14], [9.41, 2.19, 44.83], [10.57, 10.22, 44.83], [9.99, 0.43, 43.56], [6.57, 10.82, 43.54], [0.29, 1.01, 42.26], [8.28, 11.4, 42.26], [7.71, 1.59, 40.97], [8.85, 9.67, 40.97], [9.42, 2.16, 39.68], [10.56, 10.25, 39.68], [9.99, 0.43, 38.39], [6.57, 10.82, 38.39], [0.29, 1.01, 37.09], [8.28, 11.4, 37.09], [7.72, 1.59, 35.83], [8.87, 9.68, 35.81], [9.42, 2.15, 34.5], [10.55, 10.24, 34.46], [9.92, 0.43, 33.18], [6.58, 10.82, 33.29], [9.44, 7.95, 31.84], [8.22, 11.32, 31.84], [8.49, 9.54, 30.61], [3.14, 9.67, 48.86], [4.41, 10.1, 47.3], [1.87, 9.24, 47.3], [0.86, 10.83, 46.14], [2.0, 7.36, 46.14], [2.57, 11.43, 44.83], [3.72, 7.91, 44.83], [3.14, 9.67, 43.56], [11.13, 8.51, 43.54], [4.86, 10.25, 42.26], [1.43, 9.09, 42.26], [0.86, 10.82, 40.97], [2.0, 7.36, 40.97], [2.57, 11.4, 39.68], [3.71, 7.94, 39.68], [3.14, 9.67, 38.39], [11.13, 8.51, 38.39], [4.86, 10.25, 37.09], [1.43, 9.09, 37.09], [0.84, 10.83, 35.79], [1.98, 7.35, 35.82], [2.54, 11.43, 34.5], [3.7, 7.96, 34.57], [3.08, 9.63, 33.26], [11.13, 8.51, 33.19], [2.6, 5.71, 31.82], [1.38, 9.11, 31.82], [2.29, 7.49, 30.55], [5.42, 2.74, 48.86], [6.69, 3.17, 47.3], [4.16, 2.31, 47.3], [3.14, 3.9, 46.14], [4.29, 0.43, 46.14], [4.85, 4.5, 44.83], [6.0, 0.98, 44.83], [5.43, 2.74, 43.56], [2.0, 1.59, 43.54], [7.14, 3.32, 42.26], [3.71, 2.16, 42.26], [3.14, 3.9, 40.97], [4.29, 0.43, 40.97], [4.86, 4.47, 39.68], [6.0, 1.01, 39.68], [5.43, 2.74, 38.39], [2.0, 1.59, 38.39], [7.14, 3.32, 37.09], [3.71, 2.16, 37.09], [3.14, 3.89, 35.82], [4.27, 0.43, 35.81], [4.84, 4.46, 34.54], [6.0, 1.02, 34.56], [5.43, 2.73, 33.26], [2.0, 1.61, 33.17], [4.71, 10.62, 32.29], [3.8, 2.09, 31.88], [4.08, 0.24, 30.69], [0.86, 5.05, 48.86], [2.13, 5.48, 47.3], [11.0, 4.62, 47.3], [9.99, 6.21, 46.14], [11.13, 2.74, 46.14], [0.29, 6.81, 44.83], [1.44, 3.29, 44.83], [0.86, 5.05, 43.56], [8.85, 3.9, 43.54], [2.57, 5.63, 42.26], [10.56, 4.47, 42.26], [9.99, 6.21, 40.97], [11.13, 2.74, 40.97], [0.29, 6.78, 39.68], [1.43, 3.32, 39.68], [0.86, 5.05, 38.39], [8.85, 3.9, 38.39], [2.57, 5.63, 37.09], [10.56, 4.47, 37.09], [10.01, 6.2, 35.8], [11.14, 2.74, 35.79], [0.3, 6.79, 34.47], [1.45, 3.32, 34.49], [0.94, 5.06, 33.19], [8.87, 3.85, 33.19], [0.25, 0.91, 31.9], [10.62, 4.54, 31.93], [11.2, 2.77, 30.57]], "relaxed_positions_A": [[4.33, 10.2, 7.14], [1.54, 7.04, 7.19], [2.51, 6.18, 9.1], [3.22, 11.06, 9.19], [5.73, 8.53, 8.51], [1.35, 4.26, 10.07], [4.47, 1.53, 10.19], [4.18, 7.36, 10.34], [1.33, 9.95, 10.44], [5.71, 0.02, 11.72], [5.69, 5.77, 11.71], [2.84, 2.9, 11.71], [4.2, 10.03, 12.94], [1.62, 7.29, 13.06], [1.23, 1.52, 13.21], [4.35, 4.26, 13.33], [2.85, 5.77, 14.56], [2.85, 0.0, 14.56], [5.7, 8.66, 14.56], [1.35, 4.26, 15.79], [4.48, 1.52, 15.91], [4.08, 7.29, 16.06], [1.5, 10.03, 16.19], [5.7, 0.0, 17.41], [5.7, 5.77, 17.41], [2.85, 2.89, 17.41], [4.2, 10.03, 18.64], [1.62, 7.29, 18.76], [1.23, 1.52, 18.92], [4.35, 4.26, 19.04], [2.85, 5.77, 20.27], [2.85, 0.0, 20.27], [5.7, 8.66, 20.27], [1.35, 4.26, 21.5], [4.48, 1.52, 21.62], [4.08, 7.29, 21.77], [1.5, 10.03, 21.89], [5.7, 0.0, 23.12], [5.7, 5.77, 23.12], [2.85, 2.89, 23.12], [4.2, 10.03, 24.35], [1.62, 7.29, 24.47], [1.21, 1.53, 24.63], [4.33, 4.27, 24.76], [2.76, 5.75, 25.98], [2.86, 0.01, 25.97], [5.62, 8.59, 26.01], [0.95, 4.68, 27.32], [3.99, 1.9, 27.47], [4.22, 6.96, 27.58], [1.86, 9.81, 27.52], [10.24, 10.62, 29.46], [0.37, 6.61, 29.03], [1.92, 2.86, 28.86], [0.88, 10.88, 30.6], [3.47, 3.97, 30.59], [10.03, 10.2, 7.14], [7.24, 7.04, 7.19], [8.22, 6.18, 9.1], [8.92, 11.06, 9.19], [0.02, 8.53, 8.51], [7.06, 4.26, 10.07], [10.17, 1.53, 10.19], [9.88, 7.36, 10.34], [7.03, 9.95, 10.44], [0.01, 0.02, 11.72], [11.39, 5.77, 11.71], [8.54, 2.9, 11.71], [9.91, 10.03, 12.94], [7.33, 7.29, 13.06], [6.93, 1.52, 13.21], [10.06, 4.26, 13.33], [8.56, 5.77, 14.56], [8.56, 0.0, 14.56], [11.41, 8.66, 14.56], [7.05, 4.26, 15.79], [10.18, 1.52, 15.91], [9.79, 7.29, 16.06], [7.21, 10.03, 16.19], [11.41, 0.0, 17.41], [11.41, 5.77, 17.41], [8.56, 2.89, 17.41], [9.91, 10.03, 18.64], [7.33, 7.29, 18.76], [6.93, 1.52, 18.92], [10.06, 4.26, 19.04], [8.56, 5.77, 20.27], [8.56, 0.0, 20.27], [11.41, 8.66, 20.27], [7.05, 4.26, 21.5], [10.18, 1.52, 21.62], [9.79, 7.29, 21.77], [7.21, 10.03, 21.89], [11.41, 0.0, 23.12], [11.41, 5.77, 23.12], [8.56, 2.89, 23.12], [9.91, 10.03, 24.35], [7.33, 7.29, 24.47], [6.92, 1.52, 24.63], [10.05, 4.27, 24.74], [8.71, 5.9, 26.05], [8.45, 11.44, 25.97], [0.14, 8.83, 25.92], [7.55, 4.02, 27.3], [10.3, 0.73, 27.61], [9.86, 7.63, 27.45], [6.8, 10.28, 27.65], [5.58, 0.54, 28.88], [5.45, 4.93, 28.67], [9.12, 2.65, 28.91], [7.42, 1.54, 30.52], [9.9, 6.1, 30.67], [7.7, 7.36, 48.87], [8.97, 7.79, 47.31], [6.43, 6.93, 47.31], [5.42, 8.51, 46.15], [6.57, 5.05, 46.15], [7.13, 9.12, 44.84], [8.28, 5.6, 44.84], [7.7, 7.36, 43.57], [4.28, 6.2, 43.55], [9.42, 7.94, 42.27], [5.99, 6.78, 42.27], [5.42, 8.51, 40.98], [6.56, 5.05, 40.98], [7.13, 9.09, 39.69], [8.28, 5.63, 39.69], [7.7, 7.36, 38.4], [4.28, 6.2, 38.4], [9.42, 7.94, 37.1], [5.99, 6.78, 37.1], [5.42, 8.51, 35.83], [6.57, 5.04, 35.81], [7.14, 9.09, 34.57], [8.31, 5.59, 34.52], [7.75, 7.39, 33.3], [4.24, 6.22, 33.27], [7.09, 3.31, 31.9], [6.12, 6.44, 32.31], [6.85, 5.22, 30.78], [9.98, 0.43, 48.87], [11.25, 0.86, 47.31], [8.72, 0.0, 47.31], [7.7, 1.59, 46.15], [8.85, 9.67, 46.15], [9.41, 2.19, 44.84], [10.56, 10.22, 44.84], [9.99, 0.43, 43.57], [6.56, 10.82, 43.55], [0.29, 1.01, 42.27], [8.28, 11.4, 42.27], [7.7, 1.58, 40.98], [8.85, 9.67, 40.98], [9.42, 2.16, 39.69], [10.56, 10.24, 39.69], [9.99, 0.43, 38.4], [6.56, 10.82, 38.4], [0.29, 1.01, 37.1], [8.28, 11.4, 37.1], [7.71, 1.59, 35.83], [8.86, 9.67, 35.82], [9.42, 2.14, 34.5], [10.55, 10.24, 34.46], [9.92, 0.43, 33.18], [6.57, 10.82, 33.28], [9.43, 7.95, 31.84], [8.22, 11.32, 31.84], [8.5, 9.53, 30.6], [3.14, 9.67, 48.87], [4.41, 10.1, 47.31], [1.87, 9.24, 47.31], [0.86, 10.82, 46.15], [2.0, 7.36, 46.15], [2.56, 11.42, 44.84], [3.72, 7.91, 44.84], [3.14, 9.67, 43.57], [11.13, 8.51, 43.55], [4.85, 10.24, 42.27], [1.43, 9.09, 42.27], [0.86, 10.82, 40.98], [2.0, 7.36, 40.98], [2.57, 11.4, 39.69], [3.71, 7.94, 39.69], [3.14, 9.67, 38.4], [11.13, 8.51, 38.4], [4.85, 10.24, 37.1], [1.43, 9.09, 37.1], [0.84, 10.83, 35.8], [1.99, 7.36, 35.82], [2.53, 11.43, 34.51], [3.7, 7.95, 34.57], [3.08, 9.63, 33.27], [11.12, 8.51, 33.19], [2.59, 5.71, 31.81], [1.37, 9.11, 31.82], [2.29, 7.5, 30.55], [5.42, 2.74, 48.87], [6.69, 3.17, 47.31], [4.15, 2.31, 47.31], [3.14, 3.9, 46.15], [4.28, 0.43, 46.15], [4.85, 4.5, 44.84], [6.0, 0.98, 44.84], [5.42, 2.74, 43.57], [2.0, 1.58, 43.55], [7.13, 3.32, 42.27], [3.71, 2.16, 42.27], [3.14, 3.89, 40.98], [4.28, 0.43, 40.98], [4.85, 4.47, 39.69], [5.99, 1.01, 39.69], [5.42, 2.74, 38.4], [2.0, 1.58, 38.4], [7.13, 3.32, 37.1], [3.71, 2.16, 37.1], [3.14, 3.89, 35.82], [4.27, 0.43, 35.81], [4.84, 4.45, 34.54], [6.0, 1.02, 34.56], [5.43, 2.73, 33.25], [1.99, 1.61, 33.17], [4.7, 10.61, 32.28], [3.8, 2.09, 31.87], [4.06, 0.24, 30.68], [0.86, 5.05, 48.87], [2.13, 5.48, 47.31], [11.0, 4.62, 47.31], [9.99, 6.2, 46.15], [11.13, 2.74, 46.15], [0.28, 6.81, 44.84], [1.44, 3.29, 44.84], [0.86, 5.05, 43.57], [8.85, 3.89, 43.55], [2.57, 5.63, 42.27], [10.56, 4.47, 42.27], [9.99, 6.2, 40.98], [11.13, 2.74, 40.98], [0.29, 6.78, 39.69], [1.43, 3.32, 39.69], [0.86, 5.05, 38.4], [8.85, 3.89, 38.4], [2.57, 5.63, 37.1], [10.56, 4.47, 37.1], [10.01, 6.2, 35.8], [11.13, 2.74, 35.8], [0.3, 6.79, 34.47], [1.44, 3.32, 34.49], [0.94, 5.06, 33.19], [8.87, 3.85, 33.2], [0.25, 0.92, 31.91], [10.63, 4.53, 31.94], [11.2, 2.77, 30.57]], "largest_force_eV_per_A": 0.026}, "notes_on_the_results": {"warnings": ["ZnIn₂Se₄'s bare levels, and so the dipole, are those of its partly filled plane, and may be far from a real surface's. So may the line-up, where the crystals hardly bond.", "BeSe's bare levels, and so the dipole, are those of its partly filled plane, and may be far from a real surface's. So may the line-up, where the crystals hardly bond.", "The joined cell has rearranged, moving an atom of Se in ZnIn₂Se₄ by 2.2 Å, and another search could end elsewhere.", "The crystals have begun to react or mix, and the values include that. These atoms have lost at least half of their shortest bonds to their own crystal, and are bonded to the other: 2 Se of ZnIn₂Se₄ (from In to Be)."]}, "run_times": ["structure search with the learned potential PET-MAD and D3 (252 atoms): 594 s on 16 vCPUs (AMD EPYC).", "r²SCAN+rVV10 potentials and edges of a bulk crystal in our DFT code, 2 runs (2 to 7 atoms): 5 to 6 s each on 16 vCPUs (AMD EPYC, Intel Xeon).", "HSE06 band edges of a bulk crystal in our DFT code, 2 runs (2 to 7 atoms): 9 to 12 s each on 16 vCPUs (AMD EPYC).", "r²SCAN+rVV10 relaxation of a slab in our DFT code, 5 runs (112 to 252 atoms): 89 to 970 s each on 16 vCPUs (AMD EPYC, Intel Xeon).", "r²SCAN+rVV10 single point of a slab in our DFT code, 5 runs (112 to 252 atoms): 79 to 816 s each on 16 vCPUs (Intel Xeon)."]}